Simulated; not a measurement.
{"film": "amorphous In–Al–Zn oxide (In:Al:Zn = 3:1:2)", "defect": "an oxygen vacancy", "series": "Oxygen vacancies in amorphous In–Al–Zn oxide (In:Al:Zn = 3:1:2), from site to site", "method": "Plane-wave PAW DFT in our DFT code, at the one k-point (¼, ¼, ¼) and at the film's own fixed lattice. r²SCAN found the structures, with the middle of a smooth cutoff at 330 eV in the searches and then at 540 eV. HSE06, DD-PBE0 and HISS are single points at those structures, at 510 eV. DD-PBE0 has 1/ε∞ = 0.274 of exact exchange, by the film's calculated ε∞, and HISS is a double range-separated hybrid. An even number of electrons was relaxed without spin, and then tested for a lower magnetic state in r²SCAN, but in the hybrids only at saddles with a narrow gap. \"HSE06, relaxed\" is no single point, but has each structure converged again in HSE06. At each charge DFT relaxed starting structures about the site, and for a full shell that stayed there a learned potential proposed more. The lowest form at the site was taken, which needn't be the lowest in the cell. Where hops were searched, it then settled, step by step, into any lower minimum that it reaches with its electrons kept, either over less than 0.2 eV or, if that minimum is no hop away, by a way no higher than its lowest hop. Values are for the settled form unless they say otherwise. A vacancy lies at that O site of the perfect film which is left over when all O are matched to those by the least movement, so it can move while trapped electrons stay on some of the same metals. An ionised one often settles at another site, and its main level then includes that move. Annealing, which wasn't done, would let an ionised one find lower sites and the glass close up further about it, and so raise its levels. Where no other start held two electrons, some moved metals or an O by 1 to 3 Å to make room for them, and how fast such a form arises is unknown. A hop moves an O or H by over 1.5 Å to another site, or changes what an H is bonded to. It keeps any trapped electrons at every minimum and saddle on its way, and in r²SCAN has a barrier back of at least 0.15 eV. Its barrier is r²SCAN's highest saddle over the start, with no zero-point energy or correction for images. Where it has several, those within 0.1 eV of that one were tested too, and some lower ones, as where its prefactor is large. Its rate adds the waiting time over any of them that lengthens the wait by a quarter or more in some method. An untested one may still be the slowest. A rate is along that one way, and counts no time in any minimum but the start. A hop's end may fall further. A single hop may be undone, so these aren't the activation energies of diffusion. Climbing-image nudged elastic bands (NEBs) ran towards the likeliest neighbouring minima. A saddle was sought at each hump, and any that converged was relaxed down both sides, until saddles, or NEBs with no hump, joined the two ends, or a few rounds had run. The lowest hops found are given, with each sort of end in turn. Rates are from harmonic transition-state theory with quantum modes and no thermal expansion, times Skodje and Truhlar's tunnelling factor for a parabolic barrier. A prefactor is one saddle's rate divided by exp(−barrier/kT), so it includes the zero-point energy, which the barrier leaves out. Every method's rate has r²SCAN's prefactor, in which any other mode within 15 cm⁻¹ of zero counts as 15. The modes are the whole cell's, at the lower cutoff. Structures and charges are r²SCAN's. A metal counts as bonded to O and to H within 2.65 and 2.45 Å for In, 2.35 and 2.2 Å for Al and 2.5 and 2.25 Å for Zn. A bond to O is broken or made if it passes that by 0.15 Å on both sides. Coordinates are in Å from the O, the vacant site, the H or the middle of two H.", "film's_making": "The film is modelled by 6 cubic and periodic cells of 154 atoms, with no surface and no hydrogen of their own. They're fully oxidised (In at +3, Al at +3, Zn at +2), so no cation dopes them, and they have no carriers. A learned potential cooled each from a melt, at 30 K/ps from 1,900 to 700 K, at no pressure. Its cations began mixed at random, and cells so small can't show whether they would separate. r²SCAN relaxed the cells to zero pressure, though a cube keeps a shear stress, mostly of 1 to 2 GPa, and aged them: it put a vacancy (neutral, and +2) or a proton at each O, or a hydride beside each metal atom, relaxed, undid that and relaxed again, and kept forms that were over 0.04 eV lower with no O–O or metal–metal bond. A wider search can still find lower ones. A sputtered or ALD film isn't made so, and its structure may differ.", "known_errors": "A random sample of defects was repeated, across some tens of amorphous oxides of In or Sn with various other cations. At the same structures, 55 r²SCAN barriers differed in VASP by 0.04 eV (root mean square; 5% of their mean). Against the RPA at the same structures, 227 barriers differed by 14% of their mean in r²SCAN, 8% in HSE06, 7% in DD-PBE0 and 18% in HISS (root mean squares). On average r²SCAN's were 7% lower, and HISS's 7% higher. The following tests are of the same methods in amorphous In–Ga–Zn oxides, and not in this film. At 34 sites r²SCAN's search was repeated with twice the effort and another seed. Of their 50 lowest barriers, 37 stayed within 0.05 eV. The rest moved by a median of 24%, and three several-fold, mostly as the defect began in another form. At the full cutoff and with opposite finite differences, 12 hops' r²SCAN prefactors moved by 0.08 of a decade (root mean square; 20%), but the harmonic approximation itself wasn't tested. Converged again in cells eight times as large, in r²SCAN at the lower cutoff, 61 barriers moved by 0.10 eV (root mean square; 12% of their mean), and most where the defect rearranges the film widely. Nine more had saddles whose filled level lay over r²SCAN's conduction edge or within 0.3 eV of it, and at least four of those ionised. Even with their electrons kept at the defect, the nine fell by 25% on average (17% in HSE06 at those structures), and two by over 75%. ", "lab_check": "Nothing that this method gives for defects in this film has been checked against measurements. Against six measured amorphous oxides with Sn or Mg, HSE06's gaps were on average 31% too narrow, and HISS's and DD-PBE0's 12 and 15% off (root mean squares). What follows is of the same method in oxides of In, Ga and Zn alone. We found no measured barrier or rate that is known to be this defect's, so these values are unchecked. Models of films' anneals and transistors' drift that were built on like calculations have missed their tests against measurements.", "cell": {"atoms": "In33 Al11 Zn22 O88", "side_Å": 12.57, "film's_density_g/cm³": 5.88}, "site": "cell 3, site 137 (In4), an O that was chosen at random, apart from its cell's others", "charges": [{"charge": "+2", "start": {"vacant_O_site_in_the_perfect_film,_which_isn't_the_chosen_one": {"its_metals_(and_how_many_O_each_has)": "Zn at 2.01 Å (4 O), In at 2.20 Å (6 O), In at 2.27 Å (6 O), In at 2.32 Å (6 O)", "Bader_charge_e": -1.28, "electron's_potential_energy_over_the_mean_at_O_eV": 0.35}}, "search": "25 relaxations at neighbouring places, 40 NEBs and 45 saddles", "hops": [{"hop": "the vacancy moves", "saddles_on_the_way": 1, "film's_change": {"furthest_move": "O by 1.60 Å", "move_over_0.5_Å": "3 O, 2 Zn and 2 In", "bonds_broken": "4 In–O and 3 Zn–O", "bonds_made": "2 In–O and 2 Zn–O"}, "saddle": {"its_unstable_mode_moves_most": "O", "moving_O's_metals": "Zn at 1.96 Å (4 O), Zn at 2.08 Å (5 O), In at 2.36 Å (6 O)", "atoms_within_3.5_Å_of_the_moving_O_xyz": "O 0.00 0.00 0.00; Zn -0.22 -1.38 -1.37; Zn -1.93 -0.18 0.76; In 0.23 2.06 1.14; O -1.81 1.78 0.41; In 0.80 -0.85 2.49; O -1.15 -1.57 1.97; In -1.39 1.83 -1.62; O 0.87 2.62 -0.84; O 0.22 -3.06 -0.32; O -0.17 1.02 3.01; O 1.17 -1.22 -2.77; O 2.44 -1.76 1.59; O 2.33 1.87 1.66; O -1.87 -1.40 -2.52; Zn 2.72 -0.34 -2.16", "imaginary_wavenumber_cm⁻¹": 141}, "end": {"metals_about_the_emptied_site": "InAlZn2"}, "end_over_the_start_eV": {"r²SCAN": 0.5, "HSE06": 0.51, "DD-PBE0": 0.52, "HISS": 0.59, "HSE06, relaxed": 0.5}, "barrier_eV": {"r²SCAN": 0.8, "HSE06": 0.88, "DD-PBE0": 0.9, "HISS": 1.03, "HSE06, relaxed": 0.87}, "barrier's_range_across_methods": {"eV": 0.23, "percent_of_their_mean": 26}, "repeats": [{"method": "Exact exchange with RPA correlation in our DFT code, on r²SCAN's orbitals, with a screening cutoff of 200 eV and at the same k-point and structures. The program warns of so coarse a mesh, but in one InGaZnO₄ cell a 2×2×2 one moved a level and two barriers by under 0.01 eV (about 1% of a barrier).", "barrier_eV": 0.84}], "zero-point_change_eV": -0.05, "rates": {"100 °C": {"prefactor_THz": 160.0, "log10_of_the_rate_per_second": {"r²SCAN": 3.4, "HSE06": 2.3, "DD-PBE0": 2.0, "HISS": 0.3, "HSE06, relaxed": 2.4}, "range_in_decades": 3.1}, "250 °C": {"prefactor_THz": 130.0, "log10_of_the_rate_per_second": {"r²SCAN": 6.4, "HSE06": 5.6, "DD-PBE0": 5.4, "HISS": 4.2, "HSE06, relaxed": 5.7}, "range_in_decades": 2.2}, "400 °C": {"prefactor_THz": 120.0, "log10_of_the_rate_per_second": {"r²SCAN": 8.1, "HSE06": 7.5, "DD-PBE0": 7.3, "HISS": 6.4, "HSE06, relaxed": 7.6}, "range_in_decades": 1.7}}}, {"hop": "the vacancy moves", "saddles_on_the_way": 2, "film's_change": {"furthest_move": "O by 2.34 Å", "move_over_0.5_Å": "8 O, 3 Zn, 1 Al and 1 In", "bonds_broken": "5 In–O, 1 Al–O and 3 Zn–O", "bonds_made": "5 In–O, 1 Al–O and 4 Zn–O"}, "saddle": {"its_unstable_mode_moves_most": "O", "moving_O's_metals": "Zn at 1.95 Å (4 O), In at 2.14 Å (5 O), In at 2.35 Å (6 O)", "atoms_within_3.5_Å_of_the_moving_O_xyz": "O 0.00 0.00 0.00; Zn -0.99 -0.83 -1.45; In -0.59 -0.54 1.99; In 1.40 1.72 -0.78; Zn 0.91 -2.54 -0.68; O 2.66 0.06 -0.86; O 1.52 -0.35 2.51; In -1.06 2.61 0.91; O 1.06 2.52 1.19; O -1.01 -2.75 -0.79; O -2.57 0.21 -1.62; O -2.49 -1.26 1.30; O -0.60 2.85 -1.20; O -1.53 1.32 2.55; In 3.23 -0.77 0.97; O -0.39 -1.06 -3.27", "imaginary_wavenumber_cm⁻¹": 101}, "end": {"metals_about_the_emptied_site": "In2Zn2"}, "end_over_the_start_eV": {"r²SCAN": 0.84, "HSE06": 0.85, "DD-PBE0": 0.84, "HISS": 0.87, "HSE06, relaxed": 0.85}, "barrier_eV": {"r²SCAN": 1.04, "HSE06": 1.07, "DD-PBE0": 1.08, "HISS": 1.13, "HSE06, relaxed": 1.05}, "barrier's_range_across_methods": {"eV": 0.09, "percent_of_their_mean": 8}, "zero-point_change_eV": 0.02, "rates": {"100 °C": {"prefactor_THz": 3.2, "log10_of_the_rate_per_second": {"r²SCAN": -1.5, "HSE06": -2.0, "DD-PBE0": -2.0, "HISS": -2.7, "HSE06, relaxed": -1.6}, "range_in_decades": 1.2}, "250 °C": {"prefactor_THz": 3.7, "log10_of_the_rate_per_second": {"r²SCAN": 2.6, "HSE06": 2.2, "DD-PBE0": 2.2, "HISS": 1.7, "HSE06, relaxed": 2.5}, "range_in_decades": 0.9}, "400 °C": {"prefactor_THz": 3.9, "log10_of_the_rate_per_second": {"r²SCAN": 4.8, "HSE06": 4.5, "DD-PBE0": 4.5, "HISS": 4.2, "HSE06, relaxed": 4.8}, "range_in_decades": 0.7}}}, {"hop": "the vacancy moves", "saddles_on_the_way": 5, "at_the_highest": "a rearrangement on the way", "film's_change": {"furthest_move": "O by 2.53 Å", "move_over_0.5_Å": "7 O, 2 Zn, 1 Al and 2 In", "bonds_broken": "5 In–O, 1 Al–O and 3 Zn–O", "bonds_made": "7 In–O, 1 Al–O and 3 Zn–O"}, "saddle": {"its_unstable_mode_moves_most": "In", "moving_O's_metals": "Zn at 1.93 Å (4 O), In at 2.14 Å (5 O), In at 2.23 Å (6 O)", "atoms_within_3.5_Å_of_the_moving_O_xyz": "O 0.00 0.00 0.00; Zn 0.84 -1.72 -0.26; In 1.46 1.39 0.72; In -1.08 -0.77 1.79; Zn -1.99 1.84 0.43; O -0.22 2.70 0.46; O 0.59 -2.17 1.80; O -2.70 -1.37 0.37; In -0.01 0.47 -3.09; O 2.80 -1.57 -0.21; O -2.32 1.07 2.07; O 0.22 0.32 3.28; O 2.88 0.29 1.84", "imaginary_wavenumber_cm⁻¹": 46}, "end": {"metals_about_the_emptied_site": "In2Zn"}, "end_over_the_start_eV": {"r²SCAN": 1.1, "HSE06": 1.2, "DD-PBE0": 1.22, "HISS": 1.35, "HSE06, relaxed": 1.18}, "barrier_eV": {"r²SCAN": 1.29, "HSE06": 1.41, "DD-PBE0": 1.44, "HISS": 1.62, "HSE06, relaxed": 1.39}, "barrier's_range_across_methods": {"eV": 0.33, "percent_of_their_mean": 23}, "zero-point_change_eV": -0.03, "other_saddles_that_slow_it": [{"over_r²SCAN's_highest_eV": {"r²SCAN": 0.0, "HSE06": 0.17, "DD-PBE0": 0.2, "HISS": 0.36}, "imaginary_wavenumber_cm⁻¹": 112, "zero-point_change_eV": -0.09, "prefactor_THz": {"100 °C": 71.0, "250 °C": 51.0, "400 °C": 44.0}}, {"over_r²SCAN's_highest_eV": {"r²SCAN": -0.06, "HSE06": 0.01, "DD-PBE0": 0.01, "HISS": 0.04}, "imaginary_wavenumber_cm⁻¹": 80, "zero-point_change_eV": -0.05, "prefactor_THz": {"100 °C": 44.0, "250 °C": 38.0, "400 °C": 36.0}}], "rates": {"100 °C": {"prefactor_THz": 30.0, "log10_of_the_rate_per_second": {"r²SCAN": -4.1, "HSE06": -7.5, "DD-PBE0": -8.2, "HISS": -12.9, "HSE06, relaxed": -7.2}, "range_in_decades": 8.8}, "250 °C": {"prefactor_THz": 28.0, "log10_of_the_rate_per_second": {"r²SCAN": 0.8, "HSE06": -1.5, "DD-PBE0": -2.1, "HISS": -5.4, "HSE06, relaxed": -1.3}, "range_in_decades": 6.2}, "400 °C": {"prefactor_THz": 28.0, "log10_of_the_rate_per_second": {"r²SCAN": 3.5, "HSE06": 1.8, "DD-PBE0": 1.4, "HISS": -1.2, "HSE06, relaxed": 1.9}, "range_in_decades": 4.7}}, "notes": ["Its rates count the other saddles given too, while the barrier and the prefactor beside them are those of r²SCAN's highest alone. A height over it is from single points at both saddles, as the search left them, with spin tested only at a narrow gap. Relaxed HSE06 takes HSE06's."]}]}, {"charge": "0", "start": {"vacant_O_site_in_the_perfect_film": {"its_metals_(and_how_many_O_each_has)": "In at 2.06 Å (5 O), In at 2.21 Å (6 O), In at 2.38 Å (6 O), In at 2.45 Å (6 O)", "Bader_charge_e": -1.29, "electron's_potential_energy_over_the_mean_at_O_eV": 0.07}, "trapped_electrons": {"of_the_highest_filled_level": "In with 4 O has 25% (and gains 0.78 e), In with 5 O has 5% (and gains 0.14 e)", "closest_of_those_metals": "In–In at 3.08 Å, against 3.35 in the perfect film"}}, "search": "13 relaxations at neighbouring places, 12 NEBs and 14 saddles", "ionising": "It can give electrons to the conduction band. In r²SCAN the lowest such way found has its top 0.76 eV over the start. That is only an upper bound, and has no rate, since the band lies well over its true edge at this k-point. That way is lower than any hop that was found at this charge, so in r²SCAN it would probably ionise first.", "hops": [{"hop": "the vacancy moves", "saddles_on_the_way": 2, "at_the_highest": "a rearrangement on the way", "film's_change": {"furthest_move": "O by 3.37 Å", "move_over_0.5_Å": "1 O and 1 In", "bonds_broken": "3 In–O and 2 Zn–O", "bonds_made": "3 In–O and 1 Zn–O"}, "saddle": {"its_unstable_mode_moves_most": "O", "moving_O's_metals": "In at 2.05 Å (5 O), In at 2.12 Å (5 O), In at 2.24 Å (5 O)", "atoms_within_3.5_Å_of_the_moving_O_xyz": "O 0.00 0.00 0.00; In -0.28 -1.72 -1.08; In -1.52 0.91 1.17; In 1.24 -0.93 1.62; O 0.24 0.75 2.51; O 0.41 -2.74 0.77; Zn 2.84 0.62 -0.15; O -2.23 1.83 -0.64; O -0.81 -0.81 -2.97; In -1.83 1.05 -2.60; O -2.18 -2.54 -0.47; In 0.91 2.73 1.85", "imaginary_wavenumber_cm⁻¹": 106}, "end": {"trapped_electrons": {"of_the_highest_filled_level": "In with 4 O has 19% (and gains 0.70 e), Zn with 3 O has 17% (and gains 0.39 e)", "closest_of_those_metals": "In–Zn at 2.69 Å, against 3.40 in the perfect film"}, "metals_about_the_emptied_site": "In2Zn"}, "end_over_the_start_eV": {"r²SCAN": 0.78, "HSE06": 0.95, "DD-PBE0": 0.96, "HISS": 1.03, "HSE06, relaxed": 0.93}, "barrier_eV": {"r²SCAN": 1.25, "HSE06": 1.46, "DD-PBE0": 1.56, "HISS": 1.79, "HSE06, relaxed": 1.46}, "barrier's_range_across_methods": {"eV": 0.54, "percent_of_their_mean": 36}, "zero-point_change_eV": -0.04, "other_saddles_that_slow_it": [{"over_r²SCAN's_highest_eV": {"r²SCAN": -0.07, "HSE06": -0.27, "DD-PBE0": -0.39, "HISS": -0.67}, "imaginary_wavenumber_cm⁻¹": 69, "zero-point_change_eV": 0.01, "prefactor_THz": {"100 °C": 3.2, "250 °C": 3.5, "400 °C": 3.6}}], "rates": {"100 °C": {"prefactor_THz": 23.0, "log10_of_the_rate_per_second": {"DD-PBE0": -7.7}}, "250 °C": {"prefactor_THz": 21.0, "log10_of_the_rate_per_second": {"DD-PBE0": -1.7}}, "400 °C": {"prefactor_THz": 20.0, "log10_of_the_rate_per_second": {"DD-PBE0": 1.6}}}, "notes": ["At the saddle, in r²SCAN, HSE06, HISS and relaxed HSE06, the highest filled level lies over the conduction edge or within 0.3 eV of it, so in a larger cell the band may take its electrons.", "At the saddle, in HISS, two electrons are unpaired, though the structure was found without spin.", "At the saddle, the program warns of gap_may_close in HISS and relaxed HSE06.", "Its rates count the other saddle given too, while the barrier and the prefactor beside them are those of r²SCAN's highest alone. A height over it is from single points at both saddles, as the search left them, with spin tested only at a narrow gap."]}], "notes": ["The search went on past any minimum in which its electrons stayed on the same two metals, or in the same lone pair of a Sn, Sb or Ge, and counted that as its own site."]}], "note_on_the_runs": "A run of rough relaxations has up to four, with the time of all and the steps of the longest.", "run_times": ["rough r²SCAN relaxations of a search, in our DFT code, 14 runs (153 atoms): 74 to 1,722 s each on 4 vCPUs (AMD EPYC, Intel Xeon).", "rough r²SCAN bands, with their saddles and descents, in our DFT code, 52 runs (153 atoms): 178 to 5,217 s each on 4 vCPUs (AMD EPYC, Intel Xeon).", "r²SCAN saddle search and single point, in our DFT code, 5 runs (153 atoms): 228 to 928 s each on 8 vCPUs (AMD EPYC, Intel Xeon).", "single points in HSE06, DD-PBE0, HISS, with the search for lower states, in our DFT code, 8 runs (153 atoms): 39 to 188 s each on one H100.", "HSE06 saddle search and single point, in our DFT code, 4 runs (153 atoms): 28 to 35 s each on one H100.", "r²SCAN relaxation and single point, in our DFT code, 4 runs (153 atoms): 212 to 329 s each on 8 vCPUs (AMD EPYC, Intel Xeon).", "HSE06 relaxation and single point, in our DFT code, 4 runs (153 atoms): 21 to 31 s each on one H100.", "the whole cell's rough r²SCAN force constants, by finite differences, in our DFT code, 9 runs (153 atoms): 143 to 182 s each on one H100.", "single point with r²SCAN, then the RPA, in our DFT code, 3 runs (153 atoms): 80 to 87 s each on one H100.", "single points in r²SCAN, HSE06, DD-PBE0, HISS, with the search for lower states, in our DFT code, 7 runs (153 atoms): 42 to 170 s each on one H100."]}